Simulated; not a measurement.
{"material": "I-42d ZnGeAs₂(110) on Fm-3m SrF₂(110)", "family": "junctions of semiconductors and insulators", "design": {"substrate": "SrF2", "film": "ZnGeAs2", "fit": 1}, "method": "One abrupt interface between two stoichiometric slabs in vacuum, at 0 K, with the film strained to the substrate. Indices are on the axes of each space group's standard setting. Each crystal was relaxed beforehand in r²SCAN+rVV10 in VASP. The learned potential PET-MAD ranked its faces and endings, and with D3 chose the arrangement, and but for magnetic metals and some other magnets set the film's thinning and inner displacements and each slab's far face, which DFT holds as they are. r²SCAN+rVV10 in our DFT code (PAW, 480 eV, dipole correction) relaxed up to 6 Å on each side of the interface, and the same atoms of each slab alone, for up to three pairs of endings. The values are those of the pair with the highest work of separation less the cost of its two cuts, which is the potential's less what the bare slabs gain in DFT. Band edges are those of the unstrained bulk crystals in HSE06, plus any spin–orbit shift from r²SCAN in VASP, lined up by the atoms' potentials in each slab's middle, and followed to the interface along any field there.", "check_against_measurements": {"summary": "The valence offsets were compared with published measurements on 103 pairs, whatever face was measured, and the conduction offsets on 40, many of them derived from measured gaps. They were 0.91 and 0.93 eV off (root mean square). Half of the valence offsets were within 0.38 eV, but 19 missed by over 1 eV, and the worst by 3.9 eV. Sorted afterwards, those with a face that is said to be made neutral by a partly filled plane, or with a warning of a field, did no better than predicting no change, and those with a gap of over 6 eV were about 1.2 eV off. The work and the dipole are unchecked. About a fifth of the library was added after this comparison: most of its magnets, ordered alloys and semimetals, every crystal of over 24 atoms, and those with Pr, Nd or a noble gas.", "properties": {"valence offset": {"bar": "missed, with a mean error in a change of 0.92 eV, against a bar of 0.35 and 1.76 for predicting no change", "least_change_taken_as_resolved": "0.95 eV"}, "conduction offset": {"bar": "missed, with a mean error in a change of 0.70 eV, against a bar of 0.35 and 1.42 for predicting no change", "least_change_taken_as_resolved": "0.95 eV"}}}, "known_limit": "Our DFT code often warns that a k-mesh, which is shifted off Γ, lacks the crystal's symmetry. For 107 bulk crystals with that warning, the HSE06 gaps were within 0.1 eV of VASP's. Its effect on the slabs is untested.", "warnings": ["Nothing tests how far the two crystals would react in time, or whether this interface could be grown. Other faces, endings or oxygen contents can give very different values."], "substrate": {"formula": "SrF2", "space_group": "Fm-3m", "lattice_lengths_A": [5.774, 5.774, 5.774], "face": "(110)", "cells_in_the_ending": 1, "outer_planes_before_relaxing": "SrF₂, SrF₂ at 2.0 Å", "on_the_relaxed_bare_face": "each element's outermost atom lies at a depth of 0.0 Å for F and 0.1 Å for Sr", "hse06_gap_eV": 9.07, "r2scan_rvv10_gap_without_spin_orbit_coupling_eV": 7.5, "spin_orbit_coupling_included": true, "bare_ionisation_energy_eV": 8.58, "bare_electron_affinity_eV": -0.49}, "film": {"formula": "ZnGeAs2", "space_group": "I-42d", "lattice_lengths_A": [5.655, 5.655, 11.166], "face": "(110)", "cells_in_the_ending": 1, "outer_planes_before_relaxing": "ZnGeAs₂, ZnGeAs₂ at 2.0 Å", "on_the_relaxed_bare_face": "each element's outermost atom lies at a depth of 0.0 Å for As, 0.7 Å for Zn and 0.8 Å for Ge", "note": "The lattice lengths are the unstrained crystal's, and the bare levels the strained film's.", "hse06_gap_eV": 1.02, "r2scan_rvv10_gap_without_spin_orbit_coupling_eV": 0.65, "spin_orbit_coupling_included": true, "bare_ionisation_energy_eV": 5.21, "bare_electron_affinity_eV": 4.19}, "fit": "1 cell of ZnGeAs₂(110) on 2 of SrF₂(110), with [1-1-1] along [1-1-2], in 47.1 Å² and 102 atoms; the film is strained by +3.4% and +2.1% in the plane and −1.6% along its normal", "values": {"valence_offset_eV": 5.65, "conduction_offset_eV": -2.4, "work_of_separation_J_per_m2": 0.62, "shortest_distance_across_A": 1.95, "interface_dipole_eV": 2.28, "alignment": "straddling (type I), with the lower conduction edge in ZnGeAs₂ and the higher valence edge in ZnGeAs₂"}, "standard_errors": {}, "definitions": {"valence_offset_eV": "The film's valence edge less the substrate's.", "conduction_offset_eV": "The film's conduction edge less the substrate's.", "work_of_separation_J_per_m2": "The energy to part the interface into two relaxed slabs, with the film still strained.", "shortest_distance_across_A": "The shortest distance between an atom of the substrate and one of the film.", "interface_dipole_eV": "How far joining raises the film's levels against the substrate's, from where a common vacuum level puts them."}, "search": ["the learned potential PET-MAD, with D3's dispersion, relaxed 32 placings, and has a work of separation of 0.67 J/m² for this one", "SrF₂ ends, before relaxing and in one cell of its face, in SrF₂, SrF₂ at 2.0 Å", "ZnGeAs₂ ends, before relaxing and in one cell of its face, in ZnGeAs₂, ZnGeAs₂ at 2.0 Å"], "other_endings": [], "bonding": "shortest distance across 1.95 Å (Ge–F, the film's atom first); contacts within 1.17 times their covalent radii and 0.7 Å of both atoms' shortest: Ge–F 2.1 per nm² at 1.95 Å, As–Sr 4.2 per nm² at 3.11–3.22 Å", "structure": {"cell_A": [[4.083, 5.774, 0.0], [-4.083, 5.774, 0.0], [0.0, 0.0, 53.76]], "symbols": "Sr F F Sr F F Sr F F Sr F F Sr F F Sr F F Sr F F Sr F F Sr F F Sr F F Sr F F Sr F F Sr F F Sr F F Sr F F Sr F F Sr F F Sr F F As Zn Ge As As Zn Ge As As Zn Ge As As Zn Ge As As Zn Ge As As Zn Ge As As Zn Ge As As Zn Ge As As Zn Ge As As Zn Ge As As Zn Ge As As Zn Ge As", "substrate_atoms": 54, "positions_from_the_learned_potential_A": [[-0.0, 11.55, 6.79], [-2.04, 7.13, 6.66], [2.04, 4.42, 6.65], [2.04, 2.89, 8.61], [0.0, 4.33, 8.7], [0.0, 1.45, 8.7], [4.08, 5.77, 10.74], [-2.04, 7.22, 10.7], [2.04, 4.33, 10.7], [-2.04, 8.66, 12.76], [0.0, 4.33, 12.76], [0.0, 1.44, 12.76], [0.0, 0.0, 14.8], [-2.04, 7.22, 14.8], [2.04, 4.33, 14.8], [2.04, 2.89, 16.84], [-0.0, 4.33, 16.84], [-0.0, 1.44, 16.84], [4.08, 5.78, 18.86], [-2.04, 7.21, 18.87], [2.04, 4.33, 18.9], [-2.03, 8.62, 20.87], [0.04, 4.33, 21.05], [0.0, 1.47, 20.85], [0.04, 0.12, 22.9], [-2.01, 7.1, 22.69], [2.13, 4.45, 23.69], [-0.0, 5.77, 6.79], [2.04, 7.13, 6.66], [-2.04, 4.42, 6.65], [2.04, 8.66, 8.61], [0.0, 10.1, 8.7], [0.0, 7.22, 8.7], [-0.0, 5.77, 10.74], [2.04, 7.22, 10.7], [-2.04, 4.33, 10.7], [2.04, 8.66, 12.76], [0.0, 10.1, 12.76], [0.0, 7.22, 12.76], [-0.0, 5.77, 14.8], [2.04, 7.22, 14.8], [-2.04, 4.33, 14.8], [2.04, 8.66, 16.84], [0.0, 10.1, 16.84], [0.0, 7.22, 16.84], [0.01, 5.78, 18.86], [2.04, 7.23, 18.9], [-2.04, 4.33, 18.95], [2.03, 8.65, 20.98], [-0.04, 10.11, 21.03], [0.0, 7.22, 20.85], [-0.04, 5.84, 22.93], [2.02, 6.98, 22.7], [-2.1, 4.4, 23.31], [2.08, 5.22, 47.11], [0.07, 6.39, 46.39], [-0.12, 0.59, 46.32], [-2.11, 5.22, 46.9], [0.02, 2.5, 44.86], [2.05, 3.97, 44.96], [-2.04, 3.87, 44.86], [-0.03, 8.26, 44.85], [-2.06, 5.34, 42.87], [-0.0, 1.0, 42.87], [-0.03, 6.78, 42.88], [2.02, 5.35, 42.9], [-0.02, 8.24, 40.91], [-2.06, 3.89, 40.91], [2.03, 3.89, 40.91], [-0.01, 2.47, 40.91], [2.03, 5.36, 38.94], [-0.02, 6.78, 38.94], [-0.01, 1.0, 38.94], [-2.06, 5.36, 38.94], [-0.02, 2.47, 36.98], [2.03, 3.89, 36.98], [-2.05, 3.89, 36.97], [-0.01, 8.25, 36.97], [-2.06, 5.36, 35.01], [-0.02, 1.01, 35.01], [-0.01, 6.78, 35.01], [2.03, 5.36, 35.01], [-0.02, 8.24, 33.04], [-2.06, 3.89, 33.04], [2.03, 3.89, 33.04], [-0.01, 2.47, 33.04], [2.03, 5.36, 31.07], [-0.02, 6.78, 31.07], [-0.01, 1.0, 31.07], [-2.06, 5.36, 31.07], [-0.02, 2.48, 29.11], [2.03, 3.9, 29.09], [-2.06, 3.9, 29.08], [-0.01, 8.25, 29.13], [-2.08, 5.4, 27.12], [-0.02, 1.08, 27.1], [0.0, 6.76, 27.18], [2.06, 5.37, 27.12], [-0.02, 8.14, 25.18], [-2.01, 3.69, 25.35], [1.97, 3.59, 25.43], [-0.01, 2.38, 25.07]], "relaxed_positions_A": [[-0.0, 11.55, 6.79], [-2.04, 7.13, 6.66], [2.04, 4.42, 6.65], [2.04, 2.89, 8.61], [0.0, 4.33, 8.7], [0.0, 1.45, 8.7], [4.08, 5.77, 10.74], [-2.04, 7.22, 10.7], [2.04, 4.33, 10.7], [-2.04, 8.66, 12.76], [0.0, 4.33, 12.76], [0.0, 1.44, 12.76], [0.0, 0.0, 14.8], [-2.04, 7.22, 14.8], [2.04, 4.33, 14.8], [2.04, 2.89, 16.84], [0.0, 4.33, 16.84], [0.0, 1.44, 16.84], [4.08, 5.78, 18.87], [-2.04, 7.21, 18.86], [2.04, 4.33, 18.88], [-2.03, 8.63, 20.88], [0.05, 4.34, 21.01], [0.0, 1.48, 20.83], [0.05, 0.09, 22.89], [-2.01, 7.05, 22.63], [2.13, 4.44, 23.63], [-0.0, 5.77, 6.79], [2.04, 7.13, 6.66], [-2.04, 4.42, 6.65], [2.04, 8.66, 8.61], [0.0, 10.1, 8.7], [0.0, 7.22, 8.7], [-0.0, 5.77, 10.74], [2.04, 7.22, 10.7], [-2.04, 4.33, 10.7], [2.04, 8.66, 12.76], [0.0, 10.1, 12.76], [0.0, 7.22, 12.76], [0.0, 5.77, 14.8], [2.04, 7.22, 14.8], [-2.04, 4.33, 14.8], [2.04, 8.66, 16.84], [0.0, 10.1, 16.84], [0.0, 7.22, 16.84], [0.01, 5.78, 18.88], [2.04, 7.22, 18.88], [-2.04, 4.33, 18.93], [2.03, 8.65, 20.99], [-0.05, 10.12, 20.99], [0.0, 7.24, 20.84], [-0.05, 5.8, 22.93], [2.02, 6.91, 22.63], [-2.09, 4.35, 23.21], [2.08, 5.24, 47.06], [0.07, 6.41, 46.34], [-0.12, 0.61, 46.27], [-2.12, 5.24, 46.85], [0.02, 2.52, 44.81], [2.05, 3.99, 44.91], [-2.05, 3.89, 44.81], [-0.03, 8.28, 44.8], [-2.06, 5.36, 42.82], [-0.01, 1.02, 42.82], [-0.03, 6.8, 42.83], [2.02, 5.37, 42.85], [-0.02, 8.26, 40.86], [-2.06, 3.91, 40.86], [2.03, 3.91, 40.86], [-0.01, 2.49, 40.86], [2.02, 5.38, 38.89], [-0.02, 6.8, 38.89], [-0.02, 1.02, 38.89], [-2.06, 5.38, 38.89], [-0.02, 2.49, 36.93], [2.02, 3.91, 36.93], [-2.06, 3.91, 36.92], [-0.01, 8.27, 36.92], [-2.06, 5.38, 34.96], [-0.02, 1.03, 34.95], [-0.02, 6.79, 34.96], [2.02, 5.38, 34.96], [-0.02, 8.26, 32.99], [-2.06, 3.91, 32.99], [2.03, 3.91, 32.99], [-0.01, 2.49, 32.99], [2.02, 5.38, 31.02], [-0.02, 6.8, 31.02], [-0.02, 1.02, 31.02], [-2.06, 5.38, 31.02], [-0.02, 2.49, 29.05], [2.04, 3.91, 29.05], [-2.06, 3.92, 29.04], [-0.0, 8.26, 29.07], [-2.08, 5.42, 27.07], [-0.03, 1.11, 27.04], [0.01, 6.77, 27.12], [2.06, 5.38, 27.06], [-0.02, 8.16, 25.14], [-2.0, 3.68, 25.35], [1.97, 3.6, 25.39], [-0.01, 2.4, 24.98]], "largest_force_eV_per_A": 0.058}, "run_times": ["structure search with the learned potential PET-MAD and D3 (102 atoms): 306 s on 16 vCPUs (AMD EPYC).", "r²SCAN+rVV10 potentials and edges of a bulk crystal in our DFT code, 2 runs (3 to 8 atoms): 7 to 8 s each on 16 vCPUs (Intel Xeon).", "HSE06 band edges of a bulk crystal in our DFT code, 2 runs (3 to 8 atoms): 9 to 28 s each on 16 vCPUs (Intel Xeon).", "r²SCAN+rVV10 relaxation of a slab in our DFT code, 3 runs (48 to 102 atoms): 40 to 749 s each on 16 vCPUs (AMD EPYC, Intel Xeon).", "r²SCAN+rVV10 single point of a slab in our DFT code, 3 runs (48 to 102 atoms): 36 to 163 s each on 16 vCPUs (AMD EPYC)."]}